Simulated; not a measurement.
{"formula": "Sr12Cu5In", "space_group": "Immm", "property": "plasma frequency and Fermi velocity", "method": {"name": "r²SCAN", "program": "The DFT code and BoltzTraP2 26.3.1", "known_error": "In our tests on 28 metals, its plasma frequencies missed the measured ones by 13% in the median and were mostly too high, most of all in the magnets Fe and FeSn, at 1.7 and 2.6 times the measured."}, "notes": ["BoltzTraP2 interpolated the bands from 1000 irreducible k-points. The sums over the Fermi surface are at 300 K, without spin–orbit coupling. The plasma frequency is Drude's, unscreened. All electrons are taken to have one mean free path λ, which isn't calculated. Correlations that make electrons heavier are left out."], "caution": "The crystal's structure or ground state is in some doubt; see the notes after the results.", "structure": {"cell": {"a": 10.622, "b": 10.842, "c": 11.357}, "sites": [["Sr", "8l", 0, 0.1866, 0.22], ["Sr", "8m", 0.3031, 0, 0.3255], ["Sr", "8n", 0.2966, 0.1861, 0], ["Cu", "2a", 0, 0, 0], ["Cu", "4g", 0, 0.3857, 0], ["Cu", "4j", 0.5, 0, 0.1071], ["In", "2c", 0.5, 0.5, 0]], "relaxed_in": "r²SCAN", "starting_structure": "a guess, made by putting other elements into a known structure and scaling its cell"}, "values": {"plasma_frequency_eV": 1.55, "rms_fermi_velocity_1e5_m_per_s": 2.28, "resistivity_times_mean_free_path_1e-16_ohm_m2": 51.4, "lowest_plasma_frequency_eV": 1.44, "highest_plasma_frequency_eV": 1.69, "resistivity_times_mean_free_path_along_best_axis_1e-16_ohm_m2": 48.1, "resistivity_times_mean_free_path_along_worst_axis_1e-16_ohm_m2": 54.1}, "ground_state": {"method": "r²SCAN", "program": "dft", "energy_above_hull_meV_per_atom": 77, "magnetic_order": "none"}, "notes_on_the_results": {"notes": ["The plasma frequency is 1.69 eV along c, 1.51 along b and 1.44 along a, with a root mean square of 1.55. On their own k-mesh, these sums have 0.64 states per eV and atom at the Fermi level.", "The resistivity times λ is 48.1 × 10⁻¹⁶ Ω m² along c, 52.5 along a and 54.1 along b, with a harmonic mean of 51.4.", "The remaining notes are on the crystal's structure and ground state.", "The crystal's relaxation moved far from the starting structure."]}, "run_times": {"this_property": ["r²SCAN single point with band energies, 10 runs (18 atoms, 72 k-points): from 13 s (bands at 25 k-points) to 3.8 min (bands at 500 k-points) on 16 vCPUs, summing to 14 min.", "BoltzTraP2, band interpolation and Boltzmann transport, 5 runs (18 atoms, 13 bands): from 2 s (145 irreducible k-points) to 6 s (1,000 irreducible k-points) on 4 vCPUs (AMD EPYC), summing to 18 s.", "Together these used 3.6 vCPU-hours."]}}